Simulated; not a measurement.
{"series": "Ordered monolayers: R–SH → RS* + H*; bare wurtzite ZnO(10-10); 3.98 molecules per nm²", "what_changes": "the tail", "about": "These values are gathered from the members' own records, and the series may have further members that aren't given here. A pair of members is compared in the methods that have both. The methods disagree on it if two put it in opposite orders, each by more than any stated margin, and it's otherwise too close to tell if one is within that margin. Signs are counted likewise. A percentage is null where the mean size is within the margin. Agreement between methods doesn't show that they're right.", "quantities": [{"quantity": "the energy of the equation, per molecule, in eV", "methods_and_checks": ["Plane-wave PAW DFT in VASP 6.6.1, at 0 K with no vibrations. rev-vdW-DF2 relaxed the structures, and r²SCAN+rVV10, optB88-vdW and BEEF-vdW are single points on those. These calculations missed our marks against measured monolayers, as their changes of work function are off by 69 to 87%, mostly too negative, and their energies are unchecked. A second, harder search of 55 random layers found a packing over 0.1 eV lower for 3 of them, by up to 0.3 eV (16%). It moved their changes of work function, which depend strongly on the packing, by about 0.14 eV (12%) on average, and by up to 1.6 eV."], "members": [{"member": "R = ethyl", "rev-vdW-DF2": -1.95, "r²SCAN+rVV10": -2.11, "optB88-vdW": -2.07, "BEEF-vdW": -1.72}, {"member": "R = butyl", "rev-vdW-DF2": -2.1, "r²SCAN+rVV10": -2.26, "optB88-vdW": -2.29, "BEEF-vdW": -1.85}, {"member": "R = pentafluorophenyl", "rev-vdW-DF2": -2.13, "r²SCAN+rVV10": -2.41, "optB88-vdW": -2.4, "BEEF-vdW": -1.95}, {"member": "R = phenyl", "rev-vdW-DF2": -2.16, "r²SCAN+rVV10": -2.33, "optB88-vdW": -2.36, "BEEF-vdW": -1.84}, {"member": "R = benzyl", "rev-vdW-DF2": -2.22, "r²SCAN+rVV10": -2.39, "optB88-vdW": -2.44, "BEEF-vdW": -1.94}, {"member": "R = octyl", "rev-vdW-DF2": -2.42, "r²SCAN+rVV10": -2.57, "optB88-vdW": -2.74, "BEEF-vdW": -2.08}, {"member": "R = 11-aminoundecyl", "rev-vdW-DF2": -2.77, "r²SCAN+rVV10": -2.93, "optB88-vdW": -3.22, "BEEF-vdW": -2.37}, {"member": "R = 11-hydroxyundecyl", "rev-vdW-DF2": -2.76, "r²SCAN+rVV10": -2.94, "optB88-vdW": -3.21, "BEEF-vdW": -2.34}, {"member": "R = undec-10-enyl", "rev-vdW-DF2": -2.63, "r²SCAN+rVV10": -2.81, "optB88-vdW": -3.04, "BEEF-vdW": -2.25}, {"member": "R = undecyl", "rev-vdW-DF2": -2.67, "r²SCAN+rVV10": -2.84, "optB88-vdW": -3.11, "BEEF-vdW": -2.28}, {"member": "R = 12,12,12-trifluorododecyl", "rev-vdW-DF2": -2.78, "r²SCAN+rVV10": -2.99, "optB88-vdW": -3.28, "BEEF-vdW": -2.39}, {"member": "R = biphenyl-4-yl", "rev-vdW-DF2": -2.53, "r²SCAN+rVV10": -2.73, "optB88-vdW": -2.86, "BEEF-vdW": -2.16}, {"member": "R = dodecyl", "rev-vdW-DF2": -2.74, "r²SCAN+rVV10": -2.91, "optB88-vdW": -3.21, "BEEF-vdW": -2.35}, {"member": "R = octadecyl", "rev-vdW-DF2": -3.3, "r²SCAN+rVV10": -3.47, "optB88-vdW": -3.98, "BEEF-vdW": -2.78}], "agreement": {"margin": 0.1, "all methods": {"on_each_member's_sign": {"agree": 14, "disagree": 0}, "on_each_pair's_order": {"agree": 71, "disagree": 0, "too_close_to_tell": 20}}, "r²SCAN+rVV10 against rev-vdW-DF2": {"on_each_member's_sign": {"agree": 14, "disagree": 0}, "on_each_pair's_order": {"agree": 74, "disagree": 0, "too_close_to_tell": 17}, "mean_difference": -0.181, "mean_absolute_difference_as_percent_of_the_mean_size": 7.2, "mean_absolute_difference_in_changes_between_members_as_percent_of_their_mean_size": 7.3}, "optB88-vdW against rev-vdW-DF2": {"on_each_member's_sign": {"agree": 14, "disagree": 0}, "on_each_pair's_order": {"agree": 75, "disagree": 0, "too_close_to_tell": 16}, "mean_difference": -0.361, "mean_absolute_difference_as_percent_of_the_mean_size": 14.4, "mean_absolute_difference_in_changes_between_members_as_percent_of_their_mean_size": 41.8}, "BEEF-vdW against rev-vdW-DF2": {"on_each_member's_sign": {"agree": 14, "disagree": 0}, "on_each_pair's_order": {"agree": 71, "disagree": 0, "too_close_to_tell": 20}, "mean_difference": 0.347, "mean_absolute_difference_as_percent_of_the_mean_size": 13.8, "mean_absolute_difference_in_changes_between_members_as_percent_of_their_mean_size": 23.8}}}, {"quantity": "the change of work function, in eV", "methods_and_checks": ["Plane-wave PAW DFT in VASP 6.6.1, at 0 K with no vibrations. rev-vdW-DF2 relaxed the structures, and r²SCAN+rVV10, optB88-vdW and BEEF-vdW are single points on those. These calculations missed our marks against measured monolayers, as their changes of work function are off by 69 to 87%, mostly too negative, and their energies are unchecked. A second, harder search of 55 random layers found a packing over 0.1 eV lower for 3 of them, by up to 0.3 eV (16%). It moved their changes of work function, which depend strongly on the packing, by about 0.14 eV (12%) on average, and by up to 1.6 eV."], "members": [{"member": "R = ethyl", "rev-vdW-DF2": -0.68, "r²SCAN+rVV10": -0.59, "optB88-vdW": -0.67, "BEEF-vdW": -0.55}, {"member": "R = butyl", "rev-vdW-DF2": -0.7, "r²SCAN+rVV10": -0.6, "optB88-vdW": -0.69, "BEEF-vdW": -0.57}, {"member": "R = pentafluorophenyl", "rev-vdW-DF2": 0.87, "r²SCAN+rVV10": 0.9, "optB88-vdW": 0.89, "BEEF-vdW": 1.03}, {"member": "R = phenyl", "rev-vdW-DF2": -0.67, "r²SCAN+rVV10": -0.59, "optB88-vdW": -0.66, "BEEF-vdW": -0.54}, {"member": "R = benzyl", "rev-vdW-DF2": -0.64, "r²SCAN+rVV10": -0.53, "optB88-vdW": -0.63, "BEEF-vdW": -0.5}, {"member": "R = octyl", "rev-vdW-DF2": -0.78, "r²SCAN+rVV10": -0.68, "optB88-vdW": -0.77, "BEEF-vdW": -0.65}, {"member": "R = 11-aminoundecyl", "rev-vdW-DF2": -1.05, "r²SCAN+rVV10": -0.97, "optB88-vdW": -1.04, "BEEF-vdW": -0.91}, {"member": "R = 11-hydroxyundecyl", "rev-vdW-DF2": -0.95, "r²SCAN+rVV10": -0.87, "optB88-vdW": -0.94, "BEEF-vdW": -0.81}, {"member": "R = undec-10-enyl", "rev-vdW-DF2": -0.56, "r²SCAN+rVV10": -0.46, "optB88-vdW": -0.55, "BEEF-vdW": -0.43}, {"member": "R = undecyl", "rev-vdW-DF2": -0.8, "r²SCAN+rVV10": -0.7, "optB88-vdW": -0.79, "BEEF-vdW": -0.67}, {"member": "R = 12,12,12-trifluorododecyl", "rev-vdW-DF2": 0.75, "r²SCAN+rVV10": 0.86, "optB88-vdW": 0.77, "BEEF-vdW": 0.89}, {"member": "R = biphenyl-4-yl", "rev-vdW-DF2": -0.53, "r²SCAN+rVV10": -0.45, "optB88-vdW": -0.52, "BEEF-vdW": -0.39}, {"member": "R = dodecyl", "rev-vdW-DF2": -0.73, "r²SCAN+rVV10": -0.64, "optB88-vdW": -0.72, "BEEF-vdW": -0.61}, {"member": "R = octadecyl", "rev-vdW-DF2": -0.78, "r²SCAN+rVV10": -0.69, "optB88-vdW": -0.78, "BEEF-vdW": -0.66}], "agreement": {"margin": 0.3, "all methods": {"on_each_member's_sign": {"agree": 14, "disagree": 0}, "on_each_pair's_order": {"agree": 33, "disagree": 0, "too_close_to_tell": 58}}, "r²SCAN+rVV10 against rev-vdW-DF2": {"on_each_member's_sign": {"agree": 14, "disagree": 0}, "on_each_pair's_order": {"agree": 34, "disagree": 0, "too_close_to_tell": 57}, "mean_difference": 0.0886, "mean_absolute_difference_as_percent_of_the_mean_size": 11.8, "mean_absolute_difference_in_changes_between_members_as_percent_of_their_mean_size": 3.8}, "optB88-vdW against rev-vdW-DF2": {"on_each_member's_sign": {"agree": 14, "disagree": 0}, "on_each_pair's_order": {"agree": 34, "disagree": 0, "too_close_to_tell": 57}, "mean_difference": 0.0107, "mean_absolute_difference_as_percent_of_the_mean_size": 1.4, "mean_absolute_difference_in_changes_between_members_as_percent_of_their_mean_size": 0.8}, "BEEF-vdW against rev-vdW-DF2": {"on_each_member's_sign": {"agree": 14, "disagree": 0}, "on_each_pair's_order": {"agree": 33, "disagree": 0, "too_close_to_tell": 58}, "mean_difference": 0.134, "mean_absolute_difference_as_percent_of_the_mean_size": 17.9, "mean_absolute_difference_in_changes_between_members_as_percent_of_their_mean_size": 2.0}}}]}